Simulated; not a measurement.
{"property": "binding of a point defect to a dislocation", "host": "W", "host_structure": "bcc", "dislocation": "1/2⟨111⟩ edge dislocation", "burgers_vector": "1/2⟨111⟩, 2.73 Å long", "line": "⟨112⟩", "glide_plane": "{110}", "defect": "S in place of W", "series": ["Substitutes for W, and its vacancy, at the 1/2⟨111⟩ edge dislocation in W, by defect", "S in place of W at the dislocations of W, by dislocation", "Substitutional S at the 1/2⟨111⟩ edge dislocation in bcc elements, by host"], "definition": "The defect's energy in the perfect crystal less that at its best place found at the core, each over the same cell without it, so that a positive value means attraction. The defect is defined by the atoms added and removed, and may take any shape.", "cell": "A periodic cell of 609 atoms, 7.7 Å long along the line, has two straight dislocations of opposite sign. Each lies 24 Å from the nearest other, and the cell was strained to cancel its mean normal stresses across the line, which leaves shear stresses of up to 0.2 GPa. One dislocation takes the defect.", "method": "Plane-wave PAW DFT in our DFT code, at 0 K, with no vibrations or spin–orbit coupling. Every run has a cutoff of 330 eV (the middle of its fade, and below the program's default for many elements), with our DFT code's larger frozen core for W, and Gaussian smearing of 0.25 eV. PBEsol relaxed the structures, at its own lattice. The values in r²SCAN and RPBE are single points on those, scaled to each one's own volume. Each supercell's energy follows our DFT code's search for lower electronic states, magnetic ones included. The reference is a perfect supercell of 216 atoms with the same length along the line. Forces are under 0.02 eV/Å, with the atoms over 11 Å across the line from the defect held, on a 1×1×2 k-mesh that is shifted by a quarter step. Half-shifted meshes of 2×2×8 and 3×3×8 in the two cells, run from the same moments with no new search, change PBEsol's binding by +0.19 eV, which is added to each method's value. They also decide between places within 0.08 eV.", "search": "At the core the learned potential PET-MAD made 48 relaxations, from unlike sites and from random leaps. DFT relaxed 6 structures: the lowest of those and some sites picked for their strain or bonding. The perfect crystal was searched likewise, with 1 in DFT.", "known_errors": "This kind of calculation narrowly missed its check against measurements. r²SCAN gave 9 of 13 bindings within a factor of 1.5 (median error 18%), while H in Al, N in Fe, O in Ta and Ag in Al were 36 to 70% too weak. Differences between like cases had 13 of 16 signs right, but a median error of 53%, where 50% was allowed. That covers only the hosts Al, Fe, Ni, Cu, Ag, Ta and W. In a test with embedded-atom potentials, this cell bound a vacancy 6% more strongly in W and 2% more strongly in Fe than a cell over twice as wide. In 5 DFT repeats, a line at least half as long again changed the binding by 0.015 eV (3%) on average. In 11 random cases, a search twice as wide and from another seed changed none by over 0.03 eV (3%). On nine bindings in Al, Cu, Mo and W, eight of them in smaller cells, r²SCAN in VASP differed by 0.012 eV (2%) on average, and by at most 0.035 eV (9%). On 27 in Al, Nb and Ta it differed by 0.029 eV (4%) on average, and most for Fe, whose moments differed too: by 0.12 eV (14%) in Ta, and by 0.23 eV in Nb, where our DFT code found no binding. In 58 tests of r²SCAN, PBEsol and RPBE on small cells, these settings gave forces within 0.5% of those at 600 eV with the default cores.", "binding_energy_eV": {"PBEsol": 2.16, "r²SCAN": 2.49, "RPBE": 2.13}, "agreement": "All find attraction. They span 0.36 eV, or 16% of their mean size.", "by_place": {"about": "PBEsol's binding at each unlike place that it relaxed, on the relaxations' mesh, plus the finer meshes' change of the best place's binding. So the other rows can be 0.1 eV off.", "columns": ["x from the core's middle (Å)", "y", "the clean site's volume (% over the crystal's)", "nearest atoms", "binding (eV)"], "rows": [[0.6, -0.2, -3.0, "6 W at 2.35–2.68 Å", 2.16], [-0.2, -0.2, -2.8, "6 W at 2.35–2.72 Å", 2.15], [-1.1, -0.2, -2.9, "6 W at 2.35–2.73 Å", 2.02], [0.7, 2.0, 16.7, "6 W at 2.43–2.95 Å", 1.5], [-0.2, -2.6, -5.0, "10 W at 2.43–3.00 Å", 0.63], [-4.5, -14.0, -0.1, "9 W at 2.47–3.02 Å", -0.01, "between the dislocations"]]}, "structures_in_PBEsol": {"about": "Of the main states. Atoms are given in Å from the guest, with z along the line, and at the core y normal to {110}. The crystal's nearest neighbours are 2.73 Å apart. A Löwdin charge depends on its basis, and suits only a comparison of the two places.", "clean_core": {"atoms_unlike_the_crystal's_by_common_neighbour_analysis_in_7.73_ang_of_line": {"other": 12}}, "at_the_core": {"ang_from_the_core's_middle": 0.6, "side": "the extra half-plane's (compressed)", "clean_site's_Voronoi_volume_percent_over_the_crystal's": -3.0, "nearest_atoms": "6 W at 2.35–2.68 Å", "ang_off_its_site": 0.62, "host_atoms_that_moved_over_0.3_bonds": 0, "Lowdin_charge_e": 0.12, "moment_added_to_the_cell_muB": 0.0, "atoms": ["S 0.00 0.00 0.00", "W -2.24 -0.43 -0.54", "W 0.93 1.99 0.94", "W 2.34 -0.34 -0.34", "W 0.89 -0.46 2.23", "W -0.34 1.84 -1.64", "W -1.57 -0.50 2.11", "W -0.77 -2.74 0.85", "W -0.75 -0.47 -3.04", "W 0.95 -2.69 -1.69", "W -2.61 1.91 0.83", "W 1.81 -2.71 0.88", "W 1.71 -0.43 -2.94", "W -1.63 -2.72 -1.74", "W 2.87 1.97 -1.66", "W 3.40 -0.30 2.20"]}, "in_the_perfect_crystal": {"nearest_atoms": "9 W at 2.49–2.98 Å", "ang_off_its_site": 0.4, "host_atoms_that_moved_over_0.3_bonds": 0, "Lowdin_charge_e": 0.03, "moment_added_to_the_cell_muB": 0.0, "atoms": ["S 0.00 0.00 0.00", "W -1.12 0.01 -2.22", "W 0.68 -2.20 -0.95", "W 0.68 2.22 -0.95", "W 2.49 0.01 0.34", "W 1.63 0.01 -2.31", "W -2.94 0.01 0.32", "W -1.12 -2.22 1.61", "W 0.70 0.01 2.89", "W -1.12 2.24 1.61", "W -2.07 -2.25 -0.96", "W -2.07 2.27 -0.95", "W 1.61 -2.25 1.65", "W 1.61 2.27 1.65", "W -2.04 0.01 2.91"]}}, "run_times": ["PBEsol relaxation of the host alone in the dipole's cell, with a search for lower electronic states, in our DFT code (609 atoms): 160 s on one H200.", "a search of a defect's sites and shapes, with the learned potential PET-MAD, 2 runs (216 to 609 atoms): 87 to 195 s each on 16 vCPUs (AMD EPYC, Intel Xeon).", "PBEsol relaxation of the defect in the dipole's cell, with a search for lower electronic states, in our DFT code, 6 runs (609 atoms): 122 to 136 s each on one H100.", "PBEsol single point of the host alone in the dipole's cell, on a finer mesh, in our DFT code (609 atoms): 91 s on one H200.", "PBEsol single point of the defect in the dipole's cell, on a finer mesh, in our DFT code, 2 runs (609 atoms): 85 to 86 s each on one H100.", "r²SCAN single point of the defect in the dipole's cell, with a search for lower electronic states, in our DFT code (609 atoms): 192 s on one H100.", "r²SCAN single point of the host alone in the dipole's cell, with a search for lower electronic states, in our DFT code (609 atoms): 192 s on one H200.", "RPBE single point of the defect in the dipole's cell, with a search for lower electronic states, in our DFT code (609 atoms): 106 s on one H100.", "RPBE single point of the host alone in the dipole's cell, with a search for lower electronic states, in our DFT code (609 atoms): 109 s on one H200.", "PBEsol relaxation of the host alone in the perfect supercell, with a search for lower electronic states, in our DFT code (216 atoms): 879 s on 8 vCPUs (AMD EPYC).", "PBEsol relaxation of the defect in the perfect supercell, with a search for lower electronic states, in our DFT code (216 atoms): 1,965 s on 8 vCPUs (Intel Xeon).", "PBEsol single point of the host alone in the perfect supercell, on a finer mesh, in our DFT code (216 atoms): 26 s on one H200.", "PBEsol single point of the defect in the perfect supercell, on a finer mesh, in our DFT code (216 atoms): 25 s on one H100.", "r²SCAN single point of the defect in the perfect supercell, with a search for lower electronic states, in our DFT code (216 atoms): 29 s on one H100.", "r²SCAN single point of the host alone in the perfect supercell, with a search for lower electronic states, in our DFT code (216 atoms): 1,447 s on 8 vCPUs (AMD EPYC).", "RPBE single point of the defect in the perfect supercell, with a search for lower electronic states, in our DFT code (216 atoms): 18 s on one H100.", "RPBE single point of the host alone in the perfect supercell, with a search for lower electronic states, in our DFT code (216 atoms): 934 s on 8 vCPUs (AMD EPYC)."]}